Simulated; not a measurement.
{"property": "how strain changes a point defect's energies", "host": "4H-SiC", "formula": "SiC", "defect": "Al on a site of Si paired with P on a site of C", "symbol": "Al_Si–P_C", "method": "Plane-wave PAW DFT, in a supercell of 160 sites with one k-point away from Γ, Gaussian smearing of 0.01 eV and no symmetry, at 0 K and without vibrations, dispersion or spin–orbit coupling. Each charge starts from its own lowest site, structure and spin, which a search of many sites, rebonded shapes and random moves had found in r²SCAN and HSE06, without strain and with an older build. HSE06 relaxed the atoms to 0.005 eV/Å without strain, and to 0.01 at each strain of the series. DD-r²SCAN and r²SCAN each moved the atoms again, without strain. Each method has its own lattice and elastic constants, and its cutoff's middle is 390 eV in HSE06, 450 eV in DD-r²SCAN and 450 eV in r²SCAN. DD-r²SCAN is a dielectric-dependent global hybrid on r²SCAN, whose 15.1% of exact exchange is the inverse of r²SCAN's optical permittivity. G₀W₀ gives only the slope of the host's gap, on r²SCAN's orbitals and lattice and among 6×6×2 k-points. Each relaxed cell was searched for lower electronic states. A strained one starts from the unstrained structure and magnetic order, so another form may come lower under strain. Dipoles come from the stress less the perfect supercell's, averaged over the defect's own symmetry.", "known_error": "Against measurements, and as a share of their mean size, HSE06 missed the volumes of 12 dopants in Si, Ge, GaAs and diamond by 20% on average, the pressure shifts of 16 levels in Si, Ge, GaAs and InP by 19%, and the traceless dipoles of 6 defects in Si and diamond by 26%, with every clear sign right. Most of those levels' shifts are largely the band's own. No other host was checked, and so no oxide or nitride.", "definitions": "Strain and stress are positive in tension. The conventional cell's a lies along x and its b in the plane of x and y, and tensors are listed as xx, yy, zz, yz, xz and xy. The elastic dipole is minus the formation energy's slope in the strain, with the atoms' chemical potentials fixed. The relaxation volume is that energy's slope in the pressure, where 1 Å³ is 6.24 meV/GPa. It's the crystal's change of volume at a fixed number of sites. An atom's listed neighbours are only its nearest, and may leave out bonds that are over about a tenth longer. Under biaxial strain the crystal is a film on the named plane with a free face, and under uniaxial stress a bar along the named direction with free sides, both by linear elasticity. The values hold only for the printed form and its copies under the host's symmetry. Any form on an unlike site or along an unlike bond (basal instead of along c, or the reverse) wasn't strained, though it can lie close in energy and have slopes of the other sign.", "notes": [], "host_crystal": {"space_group": "P6_3mc", "a_b_c_Å": {"HSE06": [3.073, 3.073, 10.056], "DD-r²SCAN": [3.069, 3.069, 10.048], "r²SCAN": [3.078, 3.078, 10.077]}, "volume_per_atom_Å3": {"HSE06": 10.28, "DD-r²SCAN": 10.25, "r²SCAN": 10.33}, "bulk_modulus_GPa": {"HSE06": 233, "DD-r²SCAN": 235, "r²SCAN": 227}, "elastic_constants_in_HSE06_GPa": {"C11": 528, "C12": 115, "C13": 58, "C33": 577, "C44": 171, "C66": 207}, "band_gap_eV": {"HSE06": 3.15, "DD-r²SCAN": 3.51, "r²SCAN": 2.61}, "gap_under_pressure_meV_per_GPa": {"HSE06": 2.4, "DD-r²SCAN": 3.0, "r²SCAN": 2.2, "G₀W₀": 4.4}}, "states": [{"charge": 0, "net_spin_μB": 0, "structure_in_HSE06": {"point_group_within_0.1_Å": "3m", "in_words": "One Al has 3 C at 1.93 to 1.94 Å and 1 P at 2.23 Å, and lies 0.39 Å from a site of Si, which in the perfect crystal has 4 neighbours at a mean 1.88 Å. One P has 3 Si at 2.13 Å and 1 Al at 2.23 Å, and lies on a site of C, which in the perfect crystal has 4 neighbours at a mean 1.88 Å.", "nearest_atoms_Å": ["P 0.00 0.00 1.11", "Al 0.00 0.00 -1.12", "C 1.66 0.95 -1.42", "C 0.00 -1.91 -1.42", "C -1.65 0.95 -1.42", "Si 0.00 1.99 1.87", "Si 1.73 -0.99 1.87", "Si -1.73 -1.00 1.86"]}, "Bader_charges_and_volumes_in_HSE06": "Al +2.38 e and 3.9 Å³; P -2.15 e and 21.8 Å³; the perfect host's C -2.86 e and 16.3 Å³; the perfect host's Si +2.86 e and 4.3 Å³", "elastic_dipole_eV": {"HSE06": [22.6, 22.6, 18.5, 0.0, 0.0, 0.0], "DD-r²SCAN": [23.0, 23.0, 18.6, 0.0, 0.0, 0.0], "r²SCAN": [22.4, 22.4, 18.1, 0.0, 0.0, 0.0]}, "relaxation_volume_Å3": {"HSE06": 14.6, "DD-r²SCAN": 14.7, "r²SCAN": 14.8}, "slopes_of_the_formation_energy": {"meV_per_%_of_biaxial_strain": {"(0 0 1)": {"HSE06": -414, "DD-r²SCAN": -426, "r²SCAN": -415}}, "meV_per_%_of_strain_under_uniaxial_stress": {"[1 0 0]": {"HSE06": -164, "DD-r²SCAN": -170, "r²SCAN": -166}}}}], "agreement_of_the_methods": "Each of the defect's volumes and slopes has 3 methods. Of the 3 that aren't close to zero, they agree on every sign, and their range is a median 3% of the largest size.", "series_in_HSE06": {"hydrostatic_pressure": {"volume_change_%": [-1.5, 0.0, 1.5], "pressure_GPa": [3.6, 0.0, -3.38], "band_gap_eV": [3.154, 3.146, 3.137], "charge_0": {"change_in_formation_energy_meV": [321, 0, -314], "mean_distance_from_Al_to_its_3_nearest_C_Å": [1.925, 1.935, 1.944], "mean_distance_from_P_to_its_3_nearest_Si_Å": [2.123, 2.132, 2.14]}}, "biaxial_strain_on_(0 0 1)": {"strain_%": [-2.0, -1.0, 0.0, 1.0, 2.0], "stress_GPa": [-13.71, -6.58, 0.0, 6.06, 11.62], "volume_change_per_unit_strain": 1.8, "band_gap_eV": [2.986, 3.073, 3.146, 3.145, 3.042], "charge_0": {"change_in_formation_energy_meV": [847, 419, 0, -409, -807], "mean_distance_from_Al_to_its_3_nearest_C_Å": [1.901, 1.917, 1.935, 1.952, 1.97], "mean_distance_from_P_to_its_3_nearest_Si_Å": [2.105, 2.118, 2.132, 2.146, 2.16]}}, "uniaxial_stress_along_[1 0 0]": {"strain_%": [-1.0, 0.0, 1.0], "stress_GPa": [-5.12, 0.0, 4.87], "volume_change_per_unit_strain": 0.71, "band_gap_eV": [3.04, 3.146, 3.068], "charge_0": {"change_in_formation_energy_meV": [163, 0, -164], "mean_distance_from_Al_to_its_3_nearest_C_Å": [1.928, 1.935, 1.942], "mean_distance_from_P_to_its_3_nearest_Si_Å": [2.126, 2.132, 2.137]}}}, "run_times": ["HSE06 relaxation and search for lower states of the perfect supercell, in the DFT code (160 atoms): 23 s on one H100.", "HSE06 relaxation and search for lower states, in the DFT code (160 atoms): 21 s on one H100.", "HSE06 relaxations and searches for lower states under strain of the perfect supercell, in the DFT code, 3 runs (160 atoms): 32 to 58 s each on one H200.", "HSE06 relaxations and searches for lower states under strain, in the DFT code (160 atoms): 109 s on one H100.", "DD-r²SCAN relaxation and search for lower states of the perfect supercell, in the DFT code (160 atoms): 25 s on one H200.", "DD-r²SCAN relaxation and search for lower states, in the DFT code (160 atoms): 24 s on one H100.", "r²SCAN relaxation and search for lower states of the perfect supercell, in the DFT code (160 atoms): 68 s on 8 vCPUs (AMD EPYC).", "r²SCAN relaxation and search for lower states, in the DFT code (160 atoms): 69 s on 8 vCPUs (AMD EPYC 9755)."]}